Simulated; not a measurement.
{"material": "I4₁/amd Mg₂NF(001) on Fm-3m PbS(100)", "family": "junctions of semiconductors and insulators", "design": {"substrate": "PbS", "film": "Mg2NF", "fit": 1}, "method": "One abrupt interface between two stoichiometric slabs in vacuum, at 0 K, with the film strained to the substrate. Indices are on the axes of each space group's standard setting. Each crystal was relaxed beforehand in r²SCAN+rVV10 in VASP. The learned potential PET-MAD ranked its faces and endings, and with D3 chose the arrangement, and but for magnetic metals and some other magnets set the film's thinning and inner displacements and each slab's far face, which DFT holds as they are. r²SCAN+rVV10 in our DFT code (PAW, 480 eV, dipole correction) relaxed up to 6 Å on each side of the interface, and the same atoms of each slab alone, for up to three pairs of endings. The values are those of the pair with the highest work of separation less the cost of its two cuts, which is the potential's less what the bare slabs gain in DFT. Band edges are those of the unstrained bulk crystals in HSE06, plus any spin–orbit shift, lined up by the atoms' potentials in each slab's middle, and followed to the interface along any field there. The spin–orbit shifts of PbS are HSE06's own, on that build. They're how far the whole zone's edges move, against the mean potential, when the coupling is turned on.", "check_against_measurements": {"summary": "The valence offsets were compared with published measurements on 103 pairs, whatever face was measured, and the conduction offsets on 40, many of them derived from measured gaps. They were 0.91 and 0.93 eV off (root mean square). Half of the valence offsets were within 0.38 eV, but 19 missed by over 1 eV, and the worst by 3.9 eV. Sorted afterwards, those with a face that is said to be made neutral by a partly filled plane, or with a warning of a field, did no better than predicting no change, and those with a gap of over 6 eV were about 1.2 eV off. The work and the dipole are unchecked. About a fifth of the library was added after this comparison: most of its magnets, ordered alloys and semimetals, every crystal of over 24 atoms, and those with Pr, Nd or a noble gas.", "properties": {"valence offset": {"bar": "missed, with a mean error in a change of 0.92 eV, against a bar of 0.35 and 1.76 for predicting no change", "least_change_taken_as_resolved": "0.95 eV"}, "conduction offset": {"bar": "missed, with a mean error in a change of 0.70 eV, against a bar of 0.35 and 1.42 for predicting no change", "least_change_taken_as_resolved": "0.95 eV"}}}, "known_limit": "Our DFT code often warns that a k-mesh, which is shifted off Γ, lacks the crystal's symmetry. For 107 bulk crystals with that warning, the HSE06 gaps were within 0.1 eV of VASP's. Its effect on the slabs is untested.", "warnings": ["Nothing tests how far the two crystals would react in time, or whether this interface could be grown. Other faces, endings or oxygen contents can give very different values."], "caution": "Some of these results are doubtful; see the notes after them.", "substrate": {"formula": "PbS", "space_group": "Fm-3m", "lattice_lengths_A": [5.944, 5.944, 5.944], "face": "(100)", "cells_in_the_ending": 1, "outer_planes_before_relaxing": "PbS, PbS at 3.0 Å", "on_the_relaxed_bare_face": "each element's outermost atom lies at a depth of 0.0 Å for Pb and 0.0 Å for S", "hse06_gap_eV": 0.3, "r2scan_rvv10_gap_without_spin_orbit_coupling_eV": 0.59, "spin_orbit_coupling_included": true, "bare_ionisation_energy_eV": 4.4, "bare_electron_affinity_eV": 4.1}, "film": {"formula": "Mg2NF", "space_group": "I4_1/amd", "lattice_lengths_A": [4.156, 4.156, 9.986], "face": "(001)", "cells_in_the_ending": 1, "outer_planes_before_relaxing": "Mg, NF at 0.4 Å, Mg at 0.7 Å, Mg at 2.5 Å", "on_the_relaxed_bare_face": "each element's outermost atom lies at a depth of 0.0 Å for Mg, 0.1 Å for F and 0.3 Å for N", "note": "The lattice lengths are the unstrained crystal's, and the bare levels the strained film's.", "hse06_gap_eV": 3.67, "r2scan_rvv10_gap_without_spin_orbit_coupling_eV": 2.93, "spin_orbit_coupling_included": false, "bare_ionisation_energy_eV": 5.11, "bare_electron_affinity_eV": 1.44}, "fit": "1 cell of Mg₂NF(001) on 1 of PbS(100), with [010] along [011], in 17.7 Å² and 48 atoms; the film is strained by +1.1% and +1.1% in the plane and −0.9% along its normal", "values": {"valence_offset_eV": -1.4, "conduction_offset_eV": 1.97, "work_of_separation_J_per_m2": 0.96, "shortest_distance_across_A": 2.64, "interface_dipole_eV": -0.69, "alignment": "straddling (type I), with the lower conduction edge in PbS and the higher valence edge in PbS"}, "standard_errors": {}, "definitions": {"valence_offset_eV": "The film's valence edge less the substrate's.", "conduction_offset_eV": "The film's conduction edge less the substrate's.", "work_of_separation_J_per_m2": "The energy to part the interface into two relaxed slabs, with the film still strained.", "shortest_distance_across_A": "The shortest distance between an atom of the substrate and one of the film.", "interface_dipole_eV": "How far joining raises the film's levels against the substrate's, from where a common vacuum level puts them."}, "search": ["the learned potential PET-MAD, with D3's dispersion, relaxed 32 placings, and has a work of separation of 1.02 J/m² for this one", "PbS ends, before relaxing and in one cell of its face, in PbS, PbS at 3.0 Å", "Mg₂NF ends, before relaxing and in one cell of its face, in Mg, NF at 0.4 Å, Mg at 0.7 Å, Mg at 2.5 Å"], "other_endings": [], "bonding": "shortest distance across 2.64 Å (N–Pb, the film's atom first); contacts within 1.17 times their covalent radii and 0.7 Å of both atoms' shortest: Mg–S 5.7 per nm² at 2.74 Å, Mg–Pb 11.3 per nm² at 3.24–3.25 Å", "structure": {"cell_A": [[4.203, 0.0, 0.0], [0.0, 4.203, 0.0], [0.0, 0.0, 56.0]], "symbols": "Pb S Pb S Pb S Pb S Pb S Pb S Pb S Pb S Mg N F Mg Mg N F Mg Mg N F Mg Mg N F Mg Mg N F Mg Mg N F Mg Mg N F Mg Mg N F Mg", "substrate_atoms": 16, "positions_from_the_learned_potential_A": [[2.11, 2.1, 7.5], [0.01, 0.01, 7.55], [0.0, 4.2, 10.33], [2.11, 2.1, 10.28], [2.1, 2.1, 13.43], [0.0, 0.0, 13.43], [0.0, 0.0, 16.41], [2.1, 2.1, 16.41], [2.1, 2.1, 19.38], [0.0, 0.0, 19.38], [0.0, 0.0, 22.35], [2.1, 2.1, 22.35], [2.1, 2.15, 25.32], [0.01, 4.15, 25.24], [0.01, 0.02, 28.34], [2.11, 2.32, 28.46], [0.02, 3.96, 48.5], [2.12, 3.96, 48.22], [0.02, 1.86, 48.39], [2.12, 1.85, 47.95], [2.12, 3.96, 46.12], [2.12, 1.85, 45.76], [0.02, 3.96, 45.74], [0.02, 1.86, 45.4], [2.12, 1.86, 43.65], [0.02, 1.86, 43.3], [2.12, 3.96, 43.3], [0.02, 3.96, 42.94], [0.02, 1.86, 41.18], [0.02, 3.96, 40.82], [2.12, 1.86, 40.82], [2.12, 3.96, 40.47], [0.02, 3.96, 38.7], [2.12, 3.96, 38.35], [0.02, 1.86, 38.35], [2.12, 1.86, 37.99], [2.12, 3.96, 36.23], [2.12, 1.86, 35.88], [0.02, 3.96, 35.87], [0.02, 1.86, 35.52], [2.12, 1.85, 33.73], [0.02, 1.86, 33.44], [2.12, 3.95, 33.36], [0.02, 3.96, 33.14], [0.02, 1.84, 31.33], [0.02, 3.96, 30.93], [2.12, 1.85, 31.44], [2.12, 3.83, 30.76]], "relaxed_positions_A": [[2.11, 2.1, 7.5], [0.01, 0.01, 7.55], [0.0, 4.2, 10.33], [2.11, 2.1, 10.28], [2.1, 2.1, 13.43], [0.0, 0.0, 13.43], [0.0, 0.0, 16.41], [2.1, 2.1, 16.41], [2.1, 2.1, 19.38], [0.0, 0.0, 19.38], [0.0, 0.0, 22.35], [2.1, 2.1, 22.35], [2.11, 2.15, 25.28], [0.0, 4.16, 25.24], [0.01, 0.03, 28.32], [2.12, 2.34, 28.46], [0.01, 3.95, 48.54], [2.11, 3.95, 48.26], [0.01, 1.85, 48.43], [2.12, 1.85, 47.99], [2.12, 3.95, 46.16], [2.12, 1.85, 45.8], [0.01, 3.96, 45.78], [0.01, 1.85, 45.44], [2.12, 1.85, 43.69], [0.02, 1.85, 43.34], [2.12, 3.95, 43.34], [0.02, 3.96, 42.98], [0.02, 1.85, 41.22], [0.02, 3.95, 40.86], [2.12, 1.85, 40.86], [2.12, 3.96, 40.51], [0.02, 3.95, 38.75], [2.12, 3.96, 38.39], [0.02, 1.85, 38.39], [2.12, 1.85, 38.04], [2.12, 3.96, 36.27], [2.12, 1.85, 35.92], [0.02, 3.96, 35.92], [0.02, 1.85, 35.56], [2.12, 1.85, 33.75], [0.02, 1.86, 33.47], [2.12, 3.95, 33.35], [0.02, 3.96, 33.15], [0.02, 1.84, 31.35], [0.02, 3.96, 30.95], [2.12, 1.85, 31.45], [2.12, 3.83, 30.76]], "largest_force_eV_per_A": 0.008}, "notes_on_the_results": {"warnings": ["Spin–orbit coupling may close or invert PbS's gap, so its edges may be out by a few tenths of an eV.", "The comparison with measurements had no search of the whole zone, and took every spin–orbit shift from r²SCAN, so it doesn't test how the edges of PbS are found here."]}, "run_times": ["structure search with the learned potential PET-MAD and D3 (48 atoms): 95 s on 16 vCPUs (AMD EPYC).", "r²SCAN+rVV10 potentials and edges of a bulk crystal in our DFT code, 2 runs (2 to 8 atoms): 4 to 5 s each on 16 vCPUs (AMD EPYC).", "HSE06 band edges of a bulk crystal in our DFT code, 2 runs (2 to 8 atoms): 4 to 8 s each on 16 vCPUs (AMD EPYC).", "r²SCAN+rVV10 relaxation of a slab in our DFT code, 3 runs (16 to 48 atoms): 15 to 118 s each on 16 vCPUs (AMD EPYC, Intel Xeon).", "r²SCAN+rVV10 single point of a slab in our DFT code, 3 runs (16 to 48 atoms): 8 to 75 s each on 16 vCPUs (AMD EPYC, Intel Xeon).", "HSE06 band edges of PbS, at listed points and over the zone, in our DFT code (2 atoms): 9 s on 16 vCPUs (AMD EPYC).", "HSE06 band edges of PbS over the zone, without and with spin–orbit coupling, each started from r²SCAN, in our DFT code (2 atoms): 54 s on 16 vCPUs (Intel Xeon).", "HSE06 band edges of Mg₂NF, at listed points and over the zone, in our DFT code (8 atoms): 10 s on 16 vCPUs (AMD EPYC)."]}